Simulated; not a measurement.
{"capacitor": "A film of wurtzite Al₀.₆₇Sc₀.₃₃N (0001), 8 cation planes thick, at the polar bulk's lattice, between Si-ended NiSi₂(111) electrodes, polarised upwards, with one N vacancy in the outermost layer at the top face", "model": "It's a periodic stack at 0 K, which starts as one domain with abrupt, coherent interfaces, though the search may move their outermost anions. One slab of the electrode joins the film's top to the next image's bottom, which shorts the capacitor. The cell's area is 82.9 Å², each plane has 9 of the film's cations, and the electrodes are strained onto it. The alloy is one ordered arrangement, with the same composition in every layer, and its rarer cations in zigzag chains of neighbours across the film, so its gap can differ from a random alloy's. Unless a change is named, the film starts stoichiometric, in whole bilayers. Polarisation is counted from the flat, layered form's, so it points to the metal-polar face.", "method": "Plane-wave PAW DFT in VASP 6.6.1 at 520 eV, with 2 irreducible k-points, Gaussian smearing of 0.15 eV and no spin. For each face the learned potential PET-MAD proposed structures, from a basin-hopping search of the registry and the outermost atoms' places, at one orientation of the electrode. Where it found several low ones, they were ranked by three DFT steps each, in a film of 6 cation planes whose middle was held as in the bulk. The whole stack's atoms and its third cell vector were then relaxed in r²SCAN+rVV10, with PET-MAD proposing the steps. Every other method is a single point on that structure. In that relaxed stack PET-MAD tried 9 anions to take. After three DFT steps its best starts had 0.00 eV, 0.17 eV and 0.03 eV (from the unrelaxed site) over the one that was relaxed in r²SCAN+rVV10, as a neutral cell. The defect repeats every 83 Å² (1.2×10¹⁴ cm⁻²), with its nearest image 9.8 Å away. A defect can trade electrons with the electrodes, and a charged one is then a sheet of charge, which can cost more than a dilute one would. The N goes to N₂ at 0 K, with no zero-point energy or correction of the molecule's binding. Where atoms took each other's sites, the defect is given where it ended. The emptied site is carried with the cation planes beside it. The bands' shifts are those of the electrostatic potential at the cations. A barrier is the distance from the Fermi level to the film's band edge, extrapolated to its outermost cations along the straight line of the electrostatic potential at its middle's atoms, whose slope is the field. In a polar (001) fluorite that line is fitted with a tail from each face, which falls to 31% a plane, so its field is the one that the middle would have without the faces' distortions. r²SCAN+rVV10's edges are those of a crystal that repeats the film's middle, on a Γ-centred mesh and without spin–orbit coupling. A layer's offset is null where it lacks a fifth or more of the bulk's anions.", "known_errors": "These energies have no measured values to be checked against. Faces of nearly the same energy can have very different barriers, and the search can miss a lower one. Between HfO₂, Hf₀.₅Zr₀.₅O₂ and ZrO₂ on one electrode, beyond the usual shift between those films, 30% of the barriers differed by over 0.25 eV (14% of their mean), and the worst by 2.5 eV, which can reverse the change on switching. So such a difference may come from the face that was found, and not from the film or electrode.", "numerical_checks": "The relaxation took 8 DFT points, and left a largest force of 0.028 eV/Å. A single point with spin ended with no moment over 0.05 µB.", "the_film's_bulk": {"lattice": "stress-free", "atoms_in_its_cell": 12, "that_cell's_r²SCAN+rVV10_edges_A": [5.636, 5.657, 4.96], "angles_deg": [90.0, 90.0, 119.9], "gaps_eV": {"r²SCAN+rVV10": 3.28, "PBEsol": 2.8, "LDA": 2.75, "RPBE": 2.94, "TASK": 3.93, "HSE06": 4.2}, "the_polar_phase's_r²SCAN+rVV10_polarisation_across_the_film_uC_per_cm2": 106.3, "its_PBEsol_optical_permittivity": 5.7}, "the_electrodes": {"crystal": "fluorite-type NiSi₂", "face": "Si-ended NiSi₂(111)", "r²SCAN+rVV10_bulk_a_b_c_A": [5.373, 5.373, 5.373], "principal_strains_to_fit_the_film_percent": [-2.4, -2.9], "atomic_planes": 9, "atoms_in_its_first_plane": {"Si": 7}}, "energy_to_make_it_eV": {"r²SCAN+rVV10": 3.73, "PBEsol": 3.29, "LDA": 3.62, "RPBE": 3.06, "the_methods_agree_in_sign": "yes", "PBEsol_on_a_finer_k-mesh": 3.16}, "without_the_defect": {"outcome": "It stays polar, with 100% of the bulk's polarisation across its middle.", "r²SCAN+rVV10_barriers_at_the_bottom_and_top_eV": {"for_electrons": [1.22, 1.35], "for_holes": [2.08, 1.95]}, "r²SCAN+rVV10_upward_field_MV_per_cm": 0.7}, "r²SCAN+rVV10_surroundings": {"the_emptied_site": {"height_above_the_bottom_cation_plane_A": 16.9, "its_nearest_atoms_before_A": "Al 1.90; Al 1.91; Sc 2.11; Sc 2.14", "and_after_A": "Al 2.22; Al 2.37; Sc 2.37; Sc 2.43; Si 2.46"}, "electrons_that_the_electrode's_own_atoms_gain_at_the_bottom_and_top_by_Bader": [0.12, 1.26], "cation_planes_from_the_bottom": {"height_A": [0.0, 2.47, 4.96, 7.44, 9.93, 12.41, 14.86, 17.49], "cations'_offset_above_their_layer's_anions_A": [0.46, 0.51, 0.49, 0.5, 0.5, 0.49, 0.48, 0.64], "that_offset_in_the_bulk_A": [0.5, 0.5, 0.5, 0.5, 0.5, 0.5, 0.5, 0.5], "states_at_the_Fermi_level_per_eV_and_cation": [0.0098, 0.0012, 0.00016, 6.8e-05, 0.00041, 0.0012, 0.0088, 0.045], "cations'_mean_Bader_charge_e": [2.22, 2.23, 2.23, 2.23, 2.23, 2.22, 2.22, 2.08], "that_offset_without_the_defect_A": [0.48, 0.52, 0.51, 0.51, 0.51, 0.5, 0.5, 0.55], "the_defect's_shift_of_the_bands_against_the_Fermi_level_eV": [-0.09, -0.13, -0.2, -0.26, -0.34, -0.38, -0.39, -0.27]}}, "r²SCAN+rVV10_structure": {"formula": "Al48N71Sc24Si42Ni21", "cell_A": [[0.0, 9.81, 0.0], [-8.455, 4.905, 0.0], [-3.036, 3.347, 30.077]], "only_these_atoms_are_printed": "those within 4.5 Å of the defect", "the_emptied_site_x_y_z_A": [-0.14, 0.19, 16.9], "atoms_x_y_z_A": "N -1.04 8.11 14.32; N -6.66 8.05 14.34; N -1.01 1.88 14.34; N -6.41 4.96 14.42; Sc -0.02 0.07 14.53; N -3.58 9.92 14.54; Al -2.81 8.21 14.92; Al -5.63 3.31 14.94; Al -5.61 6.60 14.94; Al -0.02 6.66 14.94; Al -2.77 1.78 14.97; Al -8.43 8.23 14.97; N -2.81 8.12 16.80; N -8.45 11.71 16.82; N -5.58 12.97 16.83; N -5.53 6.65 16.83; N -8.33 8.17 16.86; N -2.67 1.90 16.88; Sc -3.75 9.93 17.20; Al -6.51 8.20 17.33; Al -6.64 11.48 17.33; Al -1.16 8.00 17.67; Sc -6.32 4.90 17.73; Al -0.99 2.06 17.73; Si -0.17 9.70 19.34; Ni -6.94 13.34 20.44; Ni -8.17 6.81 20.47; Ni -2.03 9.02 20.47"}, "notes_on_the_results": {"doubts": ["At one face or both, the electrode's atoms moved by a median of up to 0.6 Å against the film, so the energy includes its sliding or rearranging."]}, "run_times": ["r²SCAN+rVV10 relaxation of the film's bulk crystal in VASP (12 atoms): 1,844 s on 32 vCPUs (AMD EPYC).", "r²SCAN+rVV10, PBEsol, LDA, RPBE, TASK band edges of the film's bulk crystal in VASP (12 atoms): 82 s on 32 vCPUs (Intel Xeon).", "HSE06 band edges of the film's bulk crystal in VASP (12 atoms): 927 s on 32 vCPUs (AMD EPYC).", "r²SCAN+rVV10 Berry phases and PBEsol optical permittivity of the film's bulk crystal in VASP (12 atoms): 672 s on 32 vCPUs (AMD EPYC).", "r²SCAN+rVV10 relaxation of an electrode's bulk crystal in VASP (12 atoms): 1,356 s on 16 vCPUs (AMD EPYC).", "r²SCAN+rVV10 relaxation and single points of a molecule in VASP (2 atoms): 178 s on 16 vCPUs (AMD EPYC).", "search for an interface's structure with the learned potential PET-MAD, 2 runs (135 atoms): 591 to 924 s each on 32 vCPUs (AMD EPYC, Intel Xeon).", "first relaxation of a capacitor with the learned potential PET-MAD, 8 runs (171 to 207 atoms): 16 to 23 s each on 8 vCPUs (AMD EPYC).", "r²SCAN+rVV10 relaxation of a capacitor in VASP, with steps from PET-MAD, 12 runs (171 to 207 atoms): 1,699 to 5,922 s each on 32 vCPUs (AMD EPYC, Intel Xeon).", "search for a defect's site with the learned potential PET-MAD, 2 runs (207 atoms): 60 to 69 s each on 32 vCPUs (Intel Xeon).", "r²SCAN+rVV10 single point of a capacitor in VASP, with Bader charges by critic2, 2 runs (206 to 207 atoms): 1,342 to 1,533 s each on 32 vCPUs (AMD EPYC, Intel Xeon).", "PBEsol, LDA, RPBE single points of a capacitor in VASP, 2 runs (206 to 207 atoms): 1,051 to 1,964 s each on 32 vCPUs (AMD EPYC, Intel Xeon).", "PBEsol single point of a capacitor in VASP, 2 runs (206 to 207 atoms): 1,141 to 1,832 s each on 32 vCPUs (AMD EPYC).", "r²SCAN+rVV10 single point of a capacitor with spin in VASP, 2 runs (206 to 207 atoms): 2,435 to 2,634 s each on 32 vCPUs (AMD EPYC).", "single points of a capacitor in VASP, with no result: 1,649 s on 32 vCPUs (Intel Xeon).", "r²SCAN+rVV10 band edges and Berry phase of a crystal that repeats the film's middle in VASP (12 atoms): 92 s on 32 vCPUs (AMD EPYC)."]}